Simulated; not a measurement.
{"series": "Pairs of Sn on a site of C with a defect on a site of C in diamond, at the charge +1", "what_changes": "the partner", "about": "These values are gathered from the members' own records, and the series may have further members that aren't given here. A pair of members is compared in the methods that have both. The methods disagree on it if two put it in opposite orders, each by more than any stated margin, and it's otherwise too close to tell if one is within that margin. Signs are counted likewise. A percentage is null where the mean size is within the margin. Agreement between methods doesn't show that they're right.", "quantities": [{"quantity": "the relaxation volume with the Fermi level tied to the conduction band's edge, in Å³", "methods_and_checks": ["Plane-wave PAW DFT, from supercells' stresses, with each method on its own lattice. Against measurements, and as a share of their mean size, HSE06 missed the volumes of 12 dopants in Si, Ge, GaAs and diamond by 20% on average, the pressure shifts of 16 levels in Si, Ge, GaAs and InP by 19%, and the traceless dipoles of 6 defects in Si and diamond by 26%, with every clear sign right. Most of those levels' shifts are largely the band's own. No other host was checked, and so no oxide or nitride."], "members": [{"member": "Al on a site of C", "HSE06": 22.9, "DD-r²SCAN": 23.0, "r²SCAN": 23.5}, {"member": "B on a site of C", "HSE06": 17.3, "DD-r²SCAN": 17.5, "r²SCAN": 17.9}, {"member": "Be on a site of C", "HSE06": 16.1, "DD-r²SCAN": 16.3, "r²SCAN": 16.6}, {"member": "Mg on a site of C", "HSE06": 22.9, "DD-r²SCAN": 23.1, "r²SCAN": 23.6}, {"member": "N on a site of C", "HSE06": 16.8, "DD-r²SCAN": 17.0, "r²SCAN": 17.4}, {"member": "O on a site of C", "note": "At the charge -1 the O has left its site for the middle of a C–C bond, and the other guest has moved towards the emptied site, so the pair's name fits poorly.", "HSE06": 18.8, "DD-r²SCAN": 19.1, "r²SCAN": 19.5}], "agreement": {"margin": 0.7, "all methods": {"on_each_member's_sign": {"agree": 6, "disagree": 0}, "on_each_pair's_order": {"agree": 12, "disagree": 0, "too_close_to_tell": 3}}, "DD-r²SCAN against HSE06": {"on_each_member's_sign": {"agree": 6, "disagree": 0}, "on_each_pair's_order": {"agree": 12, "disagree": 0, "too_close_to_tell": 3}, "mean_difference": 0.2, "mean_absolute_difference_as_percent_of_the_mean_size": 1.0, "mean_absolute_difference_in_changes_between_members_as_percent_of_their_mean_size": 1.9}, "r²SCAN against HSE06": {"on_each_member's_sign": {"agree": 6, "disagree": 0}, "on_each_pair's_order": {"agree": 12, "disagree": 0, "too_close_to_tell": 3}, "mean_difference": 0.617, "mean_absolute_difference_as_percent_of_the_mean_size": 3.2, "mean_absolute_difference_in_changes_between_members_as_percent_of_their_mean_size": 2.4}}}]}